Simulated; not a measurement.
{"property": "nucleation of a metal on a surface: a small cluster, flat against heaped", "metal": "W", "atoms": 4, "substrate": "Mo(110)", "series": ["W clusters on Mo(110), by the number of atoms", "Clusters of 4 atoms on Mo(110), by the metal", "Clusters of 4 W atoms, by the substrate"], "slab": "The slab was cut from the bulk crystal, and its lowest 48 atoms are held. Its cell has 96 atoms.", "method": "Plane-wave PAW DFT, with a dipole correction, a 3×3 k-mesh and 0.15 eV of Gaussian smearing, from which the energies are extrapolated to none. r²SCAN+rVV10 (cutoff 450 eV) chose the structures. RPBE (420 eV) and PBEsol (420 eV) relaxed those again wherever they give a value, with no wider search. Each of these has its own lattice constant. In the DFT code each final energy had a search for lower electronic states with collinear spins, which doesn't try every magnetic order. There is no spin–orbit, zero-point or thermal term, and no vibrations were calculated. The free atom is in each method's lowest state, which needn't be the real atom's.", "search": "The learned potentials PET-MAD-S v1.6.0 and PET-OMat-S v1.0.0 (with D3) relaxed 216 random, grown and altered starts, and any that split or came within 4.3 Å of its periodic image was dropped. r²SCAN+rVV10 at 450 eV on a 2×2 k-mesh shifted off Γ began to relax 8 of their low structures, and went on with 3, of which 2 had the full settings. A potential also chose some of the relaxations' steps, but every structure here ends on DFT's own forces (at most 0.06 eV/Å, or 0.08 in the other relaxed methods).", "definitions": "A cluster is heaped if an atom sits on top of others, or stands over 1.2 Å above one and clearly further from the slab, so an upright one counts. Any other is called flat, and can be tilted, puckered or even three-dimensional. Either may be a saddle. One under which a bond of the slab has parted counts apart, as reacted. Reactions, alloying and defects weren't searched for. But for their difference, the energies are of the lower of flat and heaped, and a positive binding is a gain.", "known_errors": "This method missed our own marks against measurements. In r²SCAN+rVV10, dimers' binding on metals had a median error of 47% (0.09 eV; always guessing the measured median gives 34%), too strong in 6 of 14, with the right sign in 10 of 11 changes over 0.1 eV. Lone atoms' binding, nearly all on metals, had a median error of 26% (0.53 eV; always guessing the measured median gives 15%), too strong in 21 of 26, with the right sign in 48 of 62 changes over 0.1 eV. Whether the flat cluster of six is the lower gave the observed wetting in 50 of 59 pairs, and wrongly said 'wets' in 9 and 'does not wet' in 0, while guessing that metals alone are wetted gets 50. No nitride, silica or passivated face was among these. A search of twice the effort from another seed, on 25 random pairs of this sort, ended over 0.1 eV lower for 8 of 129 structures and as much higher for 1 (by at most 1.2 eV, or 11% of that one's binding against free atoms). It found 6 forms that the first hadn't, and missed 3. With a denser mesh (and a metal one layer thicker) or a wider sheet, the binding per atom of 12 clusters of four against free atoms moved by at most 0.09 eV (2%). Heaped less flat moved by at most 0.11 eV (10% of its mean size), but for one case whose new search missed the lowest heap, by 2.0 eV.", "energies_eV": {"heaped less flat, for the whole cluster (positive if flat is lower)": {"r²SCAN+rVV10": 2.45, "RPBE": 2.02, "PBEsol": 2.3}, "binding per atom, against lone adatoms": {"r²SCAN+rVV10": 0.59, "RPBE": 0.5, "PBEsol": 0.62}, "binding of the last atom, against a lone adatom": {"r²SCAN+rVV10": 1.24, "RPBE": 1.0, "PBEsol": 1.24}, "energy per atom over the bulk metal": {"r²SCAN+rVV10": 1.26, "RPBE": 1.07, "PBEsol": 1.19}, "binding per atom, against free atoms": {"r²SCAN+rVV10": 7.09, "RPBE": 6.59, "PBEsol": 7.96}, "binding against two clusters, of 2 and 2 atoms": {"r²SCAN+rVV10": 1.37, "RPBE": 1.09, "PBEsol": 1.33}}, "agreement_on_the_sign": {"heaped less flat, for the whole cluster (positive if flat is lower)": "all 3 methods agree", "binding per atom, against lone adatoms": "all 3 methods agree"}, "structures_in_r²SCAN+rVV10": {"surface_cell_ang": [[10.89, -7.7], [7.26, 10.27]], "flat": {"shape": "planar", "raised_atoms": 0, "distances_between_neighbours_ang": [2.55, 2.55, 2.55, 2.55, 2.94], "each_atom's_nearest_in_the_slab_ang": ["Mo 2.51, Mo 2.62", "Mo 2.51, Mo 2.62", "Mo 2.53, Mo 2.53", "Mo 2.53, Mo 2.53"], "heights_over_the_clean_slab's_highest_atom_but_H_ang": [2.04, 2.04, 2.09, 2.09], "largest_move_of_a_slab_atom_but_H_ang": 0.11, "bader_charge_e": -0.49, "atoms'_Hirshfeld_moments_muB": [0.0, 0.0, 0.0, 0.0], "moment_of_the_cell_muB": 0.0, "work_function_eV": 4.27, "binding_within_the_cluster_lifted_off_and_frozen_eV": 11.48, "binding_of_that_frozen_cluster_to_the_slab_eV": 16.87, "distance_to_its_periodic_image_ang": 9.2, "atoms_from_its_middle_ang": ["W 0.85 1.20 -0.02", "W -0.85 -1.20 -0.02", "W -1.71 1.21 0.02", "W 1.71 -1.21 0.02"], "nearest_slab_atoms_ang": ["Mo 0.00 0.00 -2.06", "Mo 0.93 -2.58 -1.96", "Mo 2.74 -0.02 -1.96", "Mo -2.74 0.02 -1.96", "Mo -0.93 2.58 -1.96", "Mo -1.81 -2.56 -2.04", "Mo 1.81 2.56 -2.04", "Mo 3.68 -2.60 -2.01", "Mo -3.68 2.60 -2.01"]}, "heaped": {"shape": "three-dimensional", "raised_atoms": 1, "distances_between_neighbours_ang": [2.39, 2.41, 2.41, 2.9, 2.91, 2.91], "each_atom's_nearest_in_the_slab_ang": ["Mo 2.50, Mo 2.57, Mo 2.69", "Mo 3.95", "Mo 2.50, Mo 2.57, Mo 2.69", "Mo 2.58, Mo 2.58, Mo 2.64"], "heights_over_the_clean_slab's_highest_atom_but_H_ang": [1.98, 3.73, 1.98, 2.08], "largest_move_of_a_slab_atom_but_H_ang": 0.16, "bader_charge_e": -0.04, "atoms'_Hirshfeld_moments_muB": [0.0, 0.0, 0.0, 0.0], "moment_of_the_cell_muB": 0.0, "work_function_eV": 4.26, "binding_within_the_cluster_lifted_off_and_frozen_eV": 11.04, "binding_of_that_frozen_cluster_to_the_slab_eV": 14.86, "distance_to_its_periodic_image_ang": 9.7, "atoms_from_its_middle_ang": ["W 0.16 1.66 -0.46", "W -0.03 0.02 1.29", "W -1.51 -0.71 -0.46", "W 1.38 -0.98 -0.36"], "nearest_slab_atoms_ang": ["Mo -1.12 0.79 -2.43", "Mo 1.70 0.70 -2.29", "Mo -0.10 -1.84 -2.29", "Mo 2.70 -1.91 -2.45", "Mo -2.93 -1.84 -2.46", "Mo 0.76 3.38 -2.46", "Mo -3.80 0.73 -2.38", "Mo -1.95 3.34 -2.38"]}}, "lone_adatom": {"binding_against_the_free_atom_eV": {"r²SCAN+rVV10": 6.5, "RPBE": 6.09, "PBEsol": 7.34}, "in_r²SCAN+rVV10": {"each_atom's_nearest_in_the_slab_ang": ["Mo 2.40, Mo 2.40, Mo 2.76, Mo 2.76"], "heights_over_the_clean_slab's_highest_atom_but_H_ang": [1.81], "largest_move_of_a_slab_atom_but_H_ang": 0.13, "bader_charge_e": -0.21, "atoms'_Hirshfeld_moments_muB": [0.0], "moment_of_the_cell_muB": 0.0, "work_function_eV": 4.47}}, "free_atom's_unpaired_electrons": {"r²SCAN+rVV10": 6.0, "RPBE": 6.0, "PBEsol": 6.0}, "bulk_metal_cohesive_energy_eV": {"r²SCAN+rVV10": 8.35, "RPBE": 7.65, "PBEsol": 9.14}, "clean_slab_in_r²SCAN+rVV10": {"work_function_eV": 4.75}, "other_runs": "Those of the lone adatom, the clean slab and the other references are in this pair's record of two atoms, and each smaller cluster's in its own.", "run_times": ["search for a cluster's structures on the learned potential PET-MAD-S v1.6.0 (100 atoms): 268 s on 8 vCPUs (AMD EPYC).", "search for a cluster's structures on the learned potential PET-OMat-S v1.0.0 (100 atoms): 388 s on 8 vCPUs (AMD EPYC).", "r²SCAN+rVV10 points of a first look at a cluster (first steps chosen on PET-MAD-S v1.6.0, corrected to them), in the DFT code, 6 runs (100 atoms): 311 to 653 s each on 16 vCPUs (AMD EPYC).", "r²SCAN+rVV10 points of a first look at a cluster (first steps chosen on PET-OMat-S v1.0.0, corrected to them), in the DFT code, 2 runs (100 atoms): 401 to 521 s each on 16 vCPUs (AMD EPYC).", "r²SCAN+rVV10 points that relax a cluster (first steps chosen on PET-OMat-S v1.0.0, corrected to them), in the DFT code (100 atoms): 197 s on 8 vCPUs (AMD EPYC).", "r²SCAN+rVV10 points that relax a cluster (first steps chosen on PET-MAD-S v1.6.0, corrected to them), in the DFT code (100 atoms): 797 s on 16 vCPUs (AMD EPYC).", "r²SCAN+rVV10 points that relax a cluster (first steps chosen on PET-MAD-S v1.6.0, corrected to them), in the DFT code (100 atoms): 263 s on 8 vCPUs (AMD EPYC).", "r²SCAN+rVV10 points that relax a cluster, with the search for lower states (first steps chosen on PET-OMat-S v1.0.0, corrected to them), in the DFT code (100 atoms): 687 s on 32 vCPUs (AMD EPYC).", "r²SCAN+rVV10 points that relax a cluster, with the search for lower states (first steps chosen on PET-MAD-S v1.6.0, corrected to them), in the DFT code (100 atoms): 1,003 s on 32 vCPUs (AMD EPYC).", "RPBE points that relax a cluster, with the search for lower states (first steps chosen on PET-OMat-S v1.0.0, corrected to them), in the DFT code (100 atoms): 274 s on 32 vCPUs (Intel Xeon).", "PBEsol points that relax a cluster, with the search for lower states (first steps chosen on PET-OMat-S v1.0.0, corrected to them), in the DFT code (100 atoms): 290 s on 32 vCPUs (AMD EPYC).", "r²SCAN+rVV10 single points of a cluster lifted off its slab, with the search for lower states, in the DFT code, 2 runs (4 atoms): 226 to 772 s each on 8 vCPUs (AMD EPYC, Intel Xeon).", "RPBE points that relax a cluster, with the search for lower states (first steps chosen on PET-MAD-S v1.6.0, corrected to them), in the DFT code (100 atoms): 395 s on 32 vCPUs (AMD EPYC).", "PBEsol points that relax a cluster, with the search for lower states (first steps chosen on PET-MAD-S v1.6.0, corrected to them), in the DFT code (100 atoms): 940 s on 32 vCPUs (Intel Xeon)."]}